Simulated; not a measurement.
{"material": "P6/mmm YCu₅(10-10) on Pbca HfO₂(010)", "family": "metals on semiconductors and insulators", "design": {"substrate": "HfO2 Pbca", "film": "YCu5", "fit": 1}, "method": "One abrupt interface between two stoichiometric slabs in vacuum, at 0 K, with the film strained to the substrate. Indices are on the axes of each space group's standard setting. Each crystal was relaxed beforehand in r²SCAN+rVV10 in VASP. The learned potential PET-MAD ranked its faces and endings, and with D3 chose the arrangement, and but for magnetic metals and some other magnets set the film's thinning and inner displacements and each slab's far face, which DFT holds as they are. r²SCAN+rVV10 in our DFT code (PAW, 480 eV, dipole correction) relaxed up to 6 Å on each side of the interface, and the same atoms of each slab alone, for up to three pairs of endings. The values are those of the pair with the highest work of separation less the cost of its two cuts, which is the potential's less what the bare slabs gain in DFT. Band edges are those of the unstrained bulk crystals in HSE06, plus any spin–orbit shift from r²SCAN in VASP, lined up by the atoms' potentials in each slab's middle, and followed to the interface along any field there.", "check_against_measurements": {"summary": "The barriers were compared with published measurements on 249 pairs, whatever face was measured and with a pair's two barriers related by its measured gap, and were 0.45 eV off for electrons and 0.53 for holes (root mean square), with the largest misses on wide gaps. Their differences between two substrates under one metal beat predicting none, though for electrons only narrowly without the gaps of over 5 eV, but those between two metals on one substrate didn't: they were 0.44 eV off against 0.38, though 70% of those measured at 0.2 eV or more had the right sign. The works were compared with those of 62 pairs, mostly from liquid drops on ceramics or glass and then raised by 28% (the median by which the solid metals' calculated surface energies exceed their liquids' measured surface tensions), and were 0.76 J/m² too high on average, most of all on nitrides, SiC and diamond, and their differences were worse than predicting none (1.04 against 0.54 J/m²). The dipole is unchecked. Where two metals' barriers were calculated to differ by 0.65 eV or more, the measured difference was typically a third of that, so a ranking of metals is the calculation's, and may not hold in real contacts. The 25 electron barriers that were calculated at 0.6 eV or less, with 1.5 eV or more for holes, were 0.5 eV too low on average. About a fifth of the library was added after this comparison: most of its magnets, ordered alloys and semimetals, every crystal of over 24 atoms, and those with Pr, Nd or a noble gas. Eleven electron barriers with those metals, seven of them Cr's, were then 0.77 eV off, or 0.43 without Cr on BN, which was 2.2 eV too low. Three more were stopped unfinished.", "properties": {"electron barrier": {"bar": "missed, with an error in a change of substrate of 0.63 eV, against a bar of 0.40 and 1.31 for predicting no change", "least_change_taken_as_resolved": "0.65 eV"}, "hole barrier": {"bar": "missed, with an error in a change of substrate of 0.80 eV, against a bar of 0.40 and 1.71 for predicting no change", "least_change_taken_as_resolved": "0.8 eV"}}, "failed": {"a barrier's change between two metals on one substrate": "an error of 0.44 eV, against a bar of 0.40 and 0.38 for predicting no change", "work of separation": "an error in a change of 1.04 J/m², against a bar of 0.45 and 0.54 for predicting no change"}}, "known_limit": "Against measurements of liquid metals on crystals with a gap, this method's works of separation did worse than predicting no change. They are those of ideal, clean faces, and can be many times the measured ones, above all on diamond, SiC and nitrides.", "warnings": ["Nothing tests how far the two crystals would react in time, or whether this interface could be grown. Other faces, endings or oxygen contents can give very different values."], "substrate": {"formula": "HfO2", "space_group": "Pbca", "lattice_lengths_A": [5.037, 9.968, 5.214], "face": "(010)", "cells_in_the_ending": 1, "outer_planes_before_relaxing": "O₂, Hf₂ at 0.9 Å, O₂ at 1.8 Å, O₂ at 2.3 Å", "on_the_relaxed_bare_face": "each element's outermost atom lies at a depth of 0.0 Å for O and 1.0 Å for Hf", "hse06_gap_eV": 6.01, "r2scan_rvv10_gap_without_spin_orbit_coupling_eV": 4.88, "spin_orbit_coupling_included": true, "bare_ionisation_energy_eV": 8.65, "bare_electron_affinity_eV": 2.64}, "film": {"formula": "YCu5", "space_group": "P6/mmm", "lattice_lengths_A": [4.995, 4.995, 4.01], "face": "(10-10)", "cells_in_the_ending": 1, "outer_planes_before_relaxing": "YCu, Cu at 1.4 Å, Cu₂ at 2.2 Å, Cu at 2.9 Å", "on_the_relaxed_bare_face": "each element's outermost atom lies at a depth of 0.0 Å for Cu and 0.0 Å for Y", "note": "The lattice lengths are the unstrained crystal's, and the bare levels the strained film's.", "bare_work_function_eV": 3.39}, "fit": "4 cells of YCu₅(10-10) on 3 of HfO₂(010), with [1-210] along [100], in 78.8 Å² and 216 atoms; the film is strained by +0.8% and −2.5% in the plane and +1.0% along its normal", "values": {"electron_barrier_eV": 1.18, "hole_barrier_eV": 4.83, "work_of_separation_J_per_m2": 1.92, "shortest_distance_across_A": 2.06, "interface_dipole_eV": -0.43}, "standard_errors": {}, "definitions": {"electron_barrier_eV": "The substrate's conduction edge less the Fermi level.", "hole_barrier_eV": "The Fermi level less the substrate's valence edge.", "work_of_separation_J_per_m2": "The energy to part the interface into two relaxed slabs, with the film still strained.", "shortest_distance_across_A": "The shortest distance between an atom of the substrate and one of the film.", "interface_dipole_eV": "How far joining raises the film's levels against the substrate's, from where a common vacuum level puts them."}, "search": ["the learned potential PET-MAD, with D3's dispersion, relaxed 32 placings of 2 pairs of endings, and has a work of separation of 2.20 J/m² for this one", "HfO₂ ends, before relaxing and in one cell of its face, in O₂, Hf₂ at 0.9 Å, O₂ at 1.8 Å, O₂ at 2.3 Å", "YCu₅ ends, before relaxing and in one cell of its face, in YCu, Cu at 1.4 Å, Cu₂ at 2.2 Å, Cu at 2.9 Å"], "other_endings": ["in the same DFT with YCu₅ ending in Cu, Cu₂ at 0.7 Å, Cu at 1.4 Å, YCu at 2.9 Å, which ranks 0.81 J/m² behind: electron barrier 1.68 eV, hole barrier 4.33 eV, dipole +0.03 eV and work of separation 1.13 J/m², with a bare work function of 4.35 eV for YCu₅ and Cu–O nearest across (its joined cell's furthest atom, of Cu, moved 0.36 Å)"], "bonding": "shortest distance across 2.06 Å (Cu–O, the film's atom first); contacts within 1.17 times their covalent radii and 0.7 Å of both atoms' shortest: Cu–O 3.8 per nm² at 2.06–2.21 Å, Y–O 8.9 per nm² at 2.13–2.58 Å, Cu–Hf 2.5 per nm² at 2.73–3.00 Å", "structure": {"cell_A": [[5.037, 0.0, 0.0], [0.0, 15.641, 0.0], [0.0, 0.0, 46.08]], "symbols": "O O Hf Hf O O O O Hf Hf O O O O Hf Hf O O O O Hf Hf O O O O Hf Hf O O O O Hf Hf O O O O Hf Hf O O O O Hf Hf O O O O Hf Hf O O O O Hf Hf O O O O Hf Hf O O O O Hf Hf O O O O Hf Hf O O O O Hf Hf O O O O Hf Hf O O O O Hf Hf O O O O Hf Hf O O O O Hf Hf O O O O Hf Hf O O O O Hf Hf O O O O Hf Hf O O O O Hf Hf O O O O Hf Hf O O O O Hf Hf O O Cu Cu Cu Cu Y Cu Cu Cu Cu Cu Y Cu Cu Cu Cu Cu Y Cu Cu Cu Cu Cu Y Cu Cu Cu Cu Cu Y Cu Cu Cu Cu Cu Y Cu Cu Cu Cu Cu Y Cu Cu Cu Cu Cu Y Cu Cu Cu Cu Cu Y Cu Cu Cu Cu Cu Y Cu Cu Cu Cu Cu Y Cu Cu Cu Cu Cu Y Cu", "substrate_atoms": 144, "positions_from_the_learned_potential_A": [[4.57, 4.41, 6.83], [2.06, 3.42, 6.82], [3.69, 2.94, 7.83], [1.17, 4.88, 7.83], [2.49, 1.2, 8.64], [5.0, 1.41, 8.64], [2.56, 3.92, 9.25], [0.04, 3.9, 9.25], [1.27, 2.38, 10.09], [3.79, 0.23, 10.09], [0.63, 0.66, 11.03], [3.15, 1.95, 11.03], [3.17, 4.57, 11.85], [0.65, 3.25, 11.85], [3.81, 2.79, 12.79], [1.29, 5.03, 12.79], [5.02, 1.24, 13.7], [2.51, 1.36, 13.7], [0.01, 3.97, 14.17], [2.53, 3.85, 14.17], [1.23, 2.42, 15.08], [3.75, 0.18, 15.08], [1.86, 0.64, 16.02], [4.37, 1.96, 16.02], [4.37, 4.57, 16.84], [1.86, 3.25, 16.84], [3.75, 2.79, 17.77], [1.23, 5.03, 17.77], [2.53, 1.24, 18.68], [0.01, 1.36, 18.68], [2.51, 3.97, 19.15], [5.02, 3.85, 19.15], [1.29, 2.42, 20.07], [3.81, 0.18, 20.07], [0.62, 0.68, 21.05], [3.13, 1.93, 21.06], [3.14, 4.56, 21.83], [0.63, 3.28, 21.84], [3.8, 2.79, 22.74], [1.31, 5.03, 22.75], [5.0, 1.31, 23.68], [2.5, 1.28, 23.74], [0.03, 3.99, 24.16], [2.56, 3.84, 24.2], [1.2, 2.4, 24.97], [3.68, 0.19, 25.17], [2.46, 1.49, 26.27], [4.97, 1.36, 26.21], [4.57, 9.62, 6.83], [2.06, 8.63, 6.82], [3.69, 8.16, 7.83], [1.17, 10.09, 7.83], [2.49, 6.41, 8.64], [5.0, 6.62, 8.64], [2.56, 9.13, 9.25], [0.04, 9.11, 9.25], [1.27, 7.59, 10.09], [3.79, 5.45, 10.09], [0.63, 5.87, 11.03], [3.15, 7.16, 11.03], [3.17, 9.79, 11.85], [0.65, 8.46, 11.85], [3.81, 8.0, 12.79], [1.29, 10.24, 12.79], [5.02, 6.46, 13.7], [2.51, 6.58, 13.7], [0.01, 9.19, 14.17], [2.53, 9.06, 14.17], [1.23, 7.64, 15.08], [3.75, 5.4, 15.08], [1.86, 5.86, 16.02], [4.37, 7.18, 16.02], [4.37, 9.78, 16.84], [1.86, 8.47, 16.84], [3.75, 8.0, 17.77], [1.23, 10.24, 17.77], [2.53, 6.46, 18.68], [0.01, 6.58, 18.68], [2.51, 9.19, 19.15], [5.02, 9.06, 19.15], [1.29, 7.64, 20.07], [3.81, 5.4, 20.07], [0.61, 5.9, 21.07], [3.14, 7.16, 21.07], [3.17, 9.76, 21.86], [0.65, 8.47, 21.89], [3.83, 8.02, 22.77], [1.31, 10.23, 22.78], [0.04, 6.5, 23.8], [2.59, 6.51, 23.73], [0.05, 9.19, 24.3], [2.57, 9.04, 24.23], [1.31, 7.57, 25.02], [3.81, 5.36, 25.15], [2.16, 6.01, 26.15], [4.85, 6.79, 26.41], [4.57, 14.84, 6.83], [2.06, 13.84, 6.82], [3.69, 13.37, 7.83], [1.17, 15.3, 7.83], [2.49, 11.62, 8.64], [5.0, 11.84, 8.64], [2.56, 14.35, 9.25], [0.04, 14.33, 9.25], [1.27, 12.8, 10.09], [3.79, 10.66, 10.09], [0.63, 11.08, 11.03], [3.15, 12.38, 11.03], [3.17, 15.0, 11.85], [0.65, 13.68, 11.85], [3.81, 13.22, 12.79], [1.29, 15.46, 12.79], [5.02, 11.67, 13.7], [2.51, 11.79, 13.7], [0.01, 14.4, 14.17], [2.53, 14.28, 14.17], [1.23, 12.85, 15.08], [3.75, 10.61, 15.08], [1.86, 11.07, 16.02], [4.37, 12.39, 16.02], [4.37, 15.0, 16.84], [1.86, 13.68, 16.84], [3.75, 13.22, 17.77], [1.23, 15.46, 17.77], [2.53, 11.67, 18.68], [0.01, 11.79, 18.68], [2.51, 14.4, 19.15], [5.02, 14.28, 19.15], [1.29, 12.85, 20.07], [3.81, 10.61, 20.07], [0.64, 11.08, 21.06], [3.15, 12.36, 21.06], [3.15, 14.98, 21.82], [0.64, 13.69, 21.85], [3.84, 13.23, 22.74], [1.27, 15.46, 22.74], [0.07, 11.72, 23.7], [2.59, 11.74, 23.75], [0.04, 14.45, 24.23], [2.56, 14.29, 24.12], [1.31, 12.87, 24.99], [3.81, 10.7, 25.17], [2.16, 11.39, 26.26], [4.72, 12.29, 26.1], [0.77, 0.62, 39.26], [1.98, 2.57, 38.53], [4.6, 2.57, 38.53], [3.29, 0.62, 38.04], [0.78, 0.62, 36.5], [3.29, 2.58, 36.47], [3.29, 0.62, 35.01], [4.56, 2.58, 34.32], [2.04, 2.58, 34.32], [0.78, 0.62, 33.59], [3.32, 0.64, 32.12], [0.8, 2.57, 32.1], [0.82, 0.64, 30.63], [2.13, 2.58, 29.8], [4.64, 2.6, 29.81], [3.5, 0.6, 29.28], [1.13, 0.47, 27.77], [3.59, 2.96, 27.39], [0.77, 4.53, 39.26], [1.98, 6.48, 38.53], [4.6, 6.48, 38.53], [3.29, 4.53, 38.04], [0.78, 4.53, 36.5], [3.29, 6.49, 36.47], [3.29, 4.53, 35.01], [4.56, 6.49, 34.32], [2.04, 6.49, 34.32], [0.78, 4.53, 33.59], [3.3, 4.51, 32.1], [0.79, 6.43, 32.16], [0.78, 4.5, 30.63], [2.0, 6.45, 29.96], [4.5, 6.5, 30.04], [3.41, 4.58, 29.14], [0.96, 4.9, 27.74], [3.14, 6.83, 27.74], [0.77, 8.44, 39.26], [1.98, 10.39, 38.53], [4.6, 10.4, 38.53], [3.29, 8.44, 38.04], [0.78, 8.44, 36.5], [3.29, 10.4, 36.47], [3.29, 8.44, 35.01], [4.56, 10.4, 34.32], [2.04, 10.4, 34.32], [0.78, 8.44, 33.59], [3.29, 8.42, 32.24], [0.76, 10.4, 32.2], [0.76, 8.42, 30.85], [1.97, 10.4, 30.07], [4.48, 10.37, 30.08], [3.12, 8.46, 29.46], [0.48, 8.4, 28.09], [3.17, 10.15, 27.79], [0.77, 12.35, 39.26], [1.98, 14.31, 38.53], [4.6, 14.31, 38.53], [3.29, 12.35, 38.04], [0.78, 12.35, 36.5], [3.29, 14.31, 36.47], [3.29, 12.35, 35.01], [4.56, 14.31, 34.32], [2.04, 14.31, 34.32], [0.78, 12.35, 33.59], [3.29, 12.39, 32.2], [0.77, 14.35, 32.13], [0.76, 12.36, 30.81], [2.12, 14.29, 29.99], [4.64, 14.26, 29.86], [3.3, 12.3, 29.37], [0.79, 12.08, 27.96], [3.23, 14.21, 27.67]], "relaxed_positions_A": [[4.57, 4.41, 6.83], [2.06, 3.42, 6.82], [3.69, 2.94, 7.83], [1.17, 4.88, 7.83], [2.49, 1.2, 8.64], [5.0, 1.41, 8.64], [2.56, 3.92, 9.25], [0.04, 3.9, 9.25], [1.27, 2.38, 10.09], [3.79, 0.23, 10.09], [0.63, 0.66, 11.03], [3.15, 1.95, 11.03], [3.17, 4.57, 11.85], [0.65, 3.25, 11.85], [3.81, 2.79, 12.79], [1.29, 5.03, 12.79], [5.02, 1.24, 13.7], [2.51, 1.36, 13.7], [0.01, 3.97, 14.17], [2.53, 3.85, 14.17], [1.23, 2.42, 15.08], [3.75, 0.18, 15.08], [1.86, 0.64, 16.02], [4.37, 1.96, 16.02], [4.37, 4.57, 16.84], [1.86, 3.25, 16.84], [3.75, 2.79, 17.77], [1.23, 5.03, 17.77], [2.53, 1.24, 18.68], [0.01, 1.36, 18.68], [2.51, 3.97, 19.15], [5.02, 3.85, 19.15], [1.29, 2.42, 20.07], [3.81, 0.18, 20.07], [0.65, 0.65, 21.0], [3.16, 1.95, 21.01], [3.16, 4.56, 21.8], [0.65, 3.27, 21.8], [3.8, 2.79, 22.75], [1.32, 5.03, 22.75], [5.0, 1.33, 23.63], [2.49, 1.28, 23.72], [0.02, 3.97, 24.11], [2.55, 3.83, 24.15], [1.19, 2.41, 25.02], [3.66, 0.17, 25.17], [2.54, 1.52, 26.27], [5.09, 1.14, 26.13], [4.57, 9.62, 6.83], [2.06, 8.63, 6.82], [3.69, 8.16, 7.83], [1.17, 10.09, 7.83], [2.49, 6.41, 8.64], [5.0, 6.62, 8.64], [2.56, 9.13, 9.25], [0.04, 9.11, 9.25], [1.27, 7.59, 10.09], [3.79, 5.45, 10.09], [0.63, 5.87, 11.03], [3.15, 7.16, 11.03], [3.17, 9.79, 11.85], [0.65, 8.46, 11.85], [3.81, 8.0, 12.79], [1.29, 10.24, 12.79], [5.02, 6.46, 13.7], [2.51, 6.58, 13.7], [0.01, 9.19, 14.17], [2.53, 9.06, 14.17], [1.23, 7.64, 15.08], [3.75, 5.4, 15.08], [1.86, 5.86, 16.02], [4.37, 7.18, 16.02], [4.37, 9.78, 16.84], [1.86, 8.47, 16.84], [3.75, 8.0, 17.77], [1.23, 10.24, 17.77], [2.53, 6.46, 18.68], [0.01, 6.58, 18.68], [2.51, 9.19, 19.15], [5.02, 9.06, 19.15], [1.29, 7.64, 20.07], [3.81, 5.4, 20.07], [0.65, 5.88, 21.02], [3.17, 7.17, 21.02], [3.18, 9.76, 21.82], [0.66, 8.46, 21.85], [3.82, 8.02, 22.78], [1.3, 10.23, 22.78], [0.03, 6.48, 23.76], [2.58, 6.54, 23.69], [0.02, 9.18, 24.26], [2.54, 9.06, 24.18], [1.3, 7.59, 25.01], [3.82, 5.33, 25.15], [2.14, 5.95, 26.1], [4.82, 6.75, 26.38], [4.57, 14.84, 6.83], [2.06, 13.84, 6.82], [3.69, 13.37, 7.83], [1.17, 15.3, 7.83], [2.49, 11.62, 8.64], [5.0, 11.84, 8.64], [2.56, 14.35, 9.25], [0.04, 14.33, 9.25], [1.27, 12.8, 10.09], [3.79, 10.66, 10.09], [0.63, 11.08, 11.03], [3.15, 12.38, 11.03], [3.17, 15.0, 11.85], [0.65, 13.68, 11.85], [3.81, 13.22, 12.79], [1.29, 15.46, 12.79], [5.02, 11.67, 13.7], [2.51, 11.79, 13.7], [0.01, 14.4, 14.17], [2.53, 14.28, 14.17], [1.23, 12.85, 15.08], [3.75, 10.61, 15.08], [1.86, 11.07, 16.02], [4.37, 12.39, 16.02], [4.37, 15.0, 16.84], [1.86, 13.68, 16.84], [3.75, 13.22, 17.77], [1.23, 15.46, 17.77], [2.53, 11.67, 18.68], [0.01, 11.79, 18.68], [2.51, 14.4, 19.15], [5.02, 14.28, 19.15], [1.29, 12.85, 20.07], [3.81, 10.61, 20.07], [0.68, 11.06, 21.01], [3.19, 12.39, 20.99], [3.16, 14.99, 21.8], [0.66, 13.68, 21.82], [3.82, 13.23, 22.74], [1.26, 15.48, 22.75], [0.03, 11.69, 23.63], [2.56, 11.75, 23.64], [0.0, 14.45, 24.14], [2.53, 14.28, 24.1], [1.27, 12.85, 24.9], [3.77, 10.7, 25.21], [2.05, 11.41, 26.13], [4.64, 12.36, 26.01], [0.8, 0.6, 39.31], [2.01, 2.56, 38.58], [4.63, 2.56, 38.58], [3.32, 0.6, 38.1], [0.8, 0.6, 36.56], [3.32, 2.56, 36.52], [3.32, 0.6, 35.07], [4.58, 2.56, 34.38], [2.06, 2.56, 34.38], [0.81, 0.6, 33.65], [3.34, 0.63, 32.15], [0.83, 2.56, 32.13], [0.84, 0.61, 30.68], [2.17, 2.57, 29.85], [4.71, 2.58, 29.77], [3.54, 0.58, 29.32], [1.18, 0.5, 27.82], [3.57, 3.09, 27.37], [0.8, 4.51, 39.31], [2.01, 6.47, 38.58], [4.63, 6.47, 38.58], [3.32, 4.51, 38.1], [0.8, 4.51, 36.56], [3.32, 6.47, 36.52], [3.32, 4.51, 35.07], [4.58, 6.47, 34.38], [2.06, 6.47, 34.38], [0.81, 4.51, 33.65], [3.32, 4.49, 32.16], [0.81, 6.42, 32.2], [0.81, 4.48, 30.67], [2.02, 6.41, 29.98], [4.52, 6.48, 30.09], [3.42, 4.56, 29.25], [0.98, 4.92, 27.74], [2.94, 7.35, 27.38], [0.8, 8.42, 39.31], [2.01, 10.38, 38.58], [4.63, 10.38, 38.58], [3.32, 8.42, 38.1], [0.8, 8.42, 36.56], [3.32, 10.38, 36.52], [3.32, 8.42, 35.07], [4.58, 10.38, 34.38], [2.06, 10.38, 34.38], [0.81, 8.42, 33.65], [3.31, 8.43, 32.28], [0.79, 10.4, 32.22], [0.78, 8.4, 30.87], [1.98, 10.38, 30.05], [4.49, 10.35, 30.11], [3.11, 8.39, 29.52], [0.45, 8.41, 28.1], [3.31, 10.07, 27.82], [0.8, 12.33, 39.31], [2.01, 14.29, 38.58], [4.63, 14.29, 38.58], [3.32, 12.33, 38.1], [0.8, 12.34, 36.56], [3.32, 14.29, 36.52], [3.32, 12.33, 35.07], [4.58, 14.29, 34.38], [2.06, 14.29, 34.38], [0.81, 12.33, 33.65], [3.32, 12.38, 32.21], [0.8, 14.32, 32.16], [0.78, 12.34, 30.78], [2.12, 14.27, 29.99], [4.64, 14.22, 29.87], [3.28, 12.26, 29.34], [0.73, 12.06, 27.89], [3.28, 14.22, 27.68]], "largest_force_eV_per_A": 0.073}, "run_times": ["structure search with the learned potential PET-MAD and D3 (216 atoms): 423 s on 16 vCPUs (Intel Xeon).", "r²SCAN+rVV10 potentials and edges of a bulk crystal in our DFT code (24 atoms): 12 s on 16 vCPUs (Intel Xeon).", "HSE06 band edges of a bulk crystal in our DFT code (24 atoms): 25 s on 60 vCPUs (AMD EPYC).", "r²SCAN+rVV10 relaxation of a slab in our DFT code, 5 runs (72 to 216 atoms): 54 to 4,165 s each on 16 vCPUs (AMD EPYC, Intel Xeon).", "r²SCAN+rVV10 single point of a slab in our DFT code, 5 runs (72 to 216 atoms): 58 to 1,957 s each on 16 vCPUs (Intel Xeon)."]}